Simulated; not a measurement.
{"formula": "Mn3Al2Si3", "space_group": "P-1", "property": "plasma frequency and Fermi velocity", "method": {"name": "r²SCAN", "program": "The DFT code and BoltzTraP2 26.3.1", "known_error": "In our tests on 28 metals, its plasma frequencies missed the measured ones by 13% in the median and were mostly too high, most of all in the magnets Fe and FeSn, at 1.7 and 2.6 times the measured."}, "notes": ["BoltzTraP2 interpolated the bands from 2143 irreducible k-points. The sums over the Fermi surface are at 300 K, without spin–orbit coupling. The plasma frequency is Drude's, unscreened. All electrons are taken to have one mean free path λ, which isn't calculated. Correlations that make electrons heavier are left out.", "These are the figures of the magnetic order that is given, and can change much with that order.", "The remaining notes are on the crystal's structure and ground state.", "r²SCAN can give a metal moments that are too large, or that the real one lacks, and can choose the wrong order."], "caution": "The crystal's structure or ground state is in some doubt; see the notes after the results.", "structure": {"cell": {"a": 4.698, "b": 6.312, "c": 7.54, "alpha": 99.7, "beta": 106.91, "gamma": 101.34}, "sites": [["Mn", "2i", 0.0201, 0.3006, 0.4077], ["Mn", "2i", 0.1263, 0.3269, 0.0625], ["Mn", "2i", 0.3867, 0.0451, 0.2292], ["Al", "2i", 0.0783, 0.6617, 0.275], ["Al", "2i", 0.4084, 0.6787, 0.0213], ["Si", "2i", 0.1658, 0.9882, 0.8817], ["Si", "2i", 0.2754, 0.046, 0.5278], ["Si", "2i", 0.4541, 0.5645, 0.6525]], "relaxed_in": "r²SCAN", "starting_structure": "a guess, made by putting other elements into another crystal's structure, and relaxing or resizing it with learned potentials"}, "values": {"plasma_frequency_eV": 1.36, "rms_fermi_velocity_1e5_m_per_s": 1.72, "resistivity_times_mean_free_path_1e-16_ohm_m2": 49.5, "lowest_plasma_frequency_eV": 0.98, "highest_plasma_frequency_eV": 1.66, "resistivity_times_mean_free_path_along_best_axis_1e-16_ohm_m2": 35.5, "resistivity_times_mean_free_path_along_worst_axis_1e-16_ohm_m2": 83.9}, "ground_state": {"method": "r²SCAN", "program": "dft", "energy_above_hull_meV_per_atom": 78, "magnetic_order": "antiferromagnetic"}, "notes_on_the_results": {"notes": ["The plasma frequency is 1.66 eV at 9° from the normal to the bc plane, 1.37 at 14° from c and 0.98 at 8° from b, with a root mean square of 1.36.", "The resistivity times λ is 35.5 × 10⁻¹⁶ Ω m² at 10° from the normal to the bc plane, 48.7 at 13° from the normal to the ab plane and 83.9 at 8° from b, with a harmonic mean of 49.5.", "The remaining notes are on the crystal's structure and ground state.", "Against the structure on which the magnetic orders were first compared, the lowest one's relaxation strains the crystal by up to 3.7% and shifts atoms by up to 0.42 Å."]}, "run_times": {"this_property": ["r²SCAN single point with band energies, 14 runs (32 atoms, 252 k-points, spin-polarised): from 1.8 min (bands at 98 k-points) to 2.7 min (bands at 320 k-points) on 16 vCPUs (AMD EPYC), summing to 30 min.", "BoltzTraP2, band interpolation and Boltzmann transport, 4 runs (32 atoms, 20 bands): from 4 s (98 irreducible k-points) to 32 s (2,143 irreducible k-points) on 4 vCPUs (AMD EPYC), summing to 50 s.", "Together these used 8.1 vCPU-hours."]}}